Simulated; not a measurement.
{"formula": "La2Ta2O7F2", "space_group": "C2/m", "property": "lattice thermal conductivity", "of": {"temperature_K": 300}, "method": {"name": "the phonons' Boltzmann equation with three-phonon, four-phonon and isotope scattering, and wave-like tunnelling between branches, on forces from r²SCAN", "program": "The DFT code, phono3py 4.13 and FourPhonon 1.3, with our own scripts for the force constants", "known_error": "In our test of r²SCAN near 300 K on 44 crystals that are bonded in three dimensions, it lay typically 13% above single crystals' measured values and 50% above polycrystals', and one in ten was off by a factor of 2."}, "notes": ["The crystal is taken as perfectly ordered, and any mixing of its elements on one kind of site, as in a solid solution, would usually lower the conductivity, and greatly if their masses differ widely.", "The conductivity is a mean over directions, for the perfect lattice as it is at 0 K, whether or not that survives to this temperature.", "The force constants were fitted to the forces in 108 randomly displaced supercells, with Born charges found by perturbation theory with r²SCAN.", "The strongest bonds set the cubic forces' share, which says little of a loosely held atom.", "The carriers' medians are weighted by the heat that each mode carries, and that of the free path needn't be the product of the other two. These medians follow whichever modes still carry the heat, so more scattering can raise them.", "The carriers' speed along a direction is only its part that way, and the figures that name no direction are of the mean.", "Branches are counted from the lowest at each wavevector.", "The phonons' mesh has 702 wavevectors, and a listed mode's share of the heat is that of all its equivalent wavevectors together. The modes nearest Γ also stand for the longer waves that the mesh misses, so their shares, and those of the lowest frequencies, depend on the mesh.", "Tunnelling between branches is in the conductivity, and is left out of the shares of the heat and of the medians.", "Wavevectors q are in the reciprocal axes of the conventional cell.", "The values leave out spin–orbit coupling.", "The remaining notes are on the crystal's structure and ground state.", "In a wide-gap oxide of Ti, V, Nb, Ta, Mo or W, the gap in r²SCAN is typically 0 to 15% below the measured edge of absorption, by our tests."], "caution": "Some of these results are doubtful; see the notes after them.", "structure": {"cell": {"a": 15.532, "b": 3.915, "c": 6.719, "beta": 114.54}, "sites": [["La", "4i", 0.2991, 0, 0.3013], ["Ta", "4i", 0.0377, 0, 0.3073], ["O", "2a", 0, 0, 0], ["O", "4i", 0.0823, 0, 0.6634], ["O", "4i", 0.1757, 0, 0.4279], ["O", "4i", 0.4531, 0, 0.6588], ["F", "4i", 0.2884, 0, 0.9193]], "relaxed_in": "r²SCAN", "starting_structure": "a guess, made by putting other elements into another crystal's structure, and relaxing or resizing it with learned potentials"}, "values": {"conductivity_W_per_m_K": 5.8, "conductivity_by_axis_W_per_m_K": {"a": 4.1, "b": 9.6, "c": 4.3}, "principal_conductivities_W_per_m_K": [3.5, 4.5, 9.6], "isotopically_pure_conductivity_W_per_m_K": 5.8, "conductivity_in_100_nm_grains_W_per_m_K": 4.3, "conductivity_by_axis_within_one_100_nm_grain_W_per_m_K": {"a": 2.9, "b": 7.4, "c": 3.1}, "frequency_below_which_heat_is_carried_in_100_nm_grains_cm-1": {"50%": 78, "90%": 308}, "percent_of_heat_by_the_lowest_three_branches_in_100_nm_grains": 52, "lattice_thermal_diffusivity_mm2_per_s": 2.5, "isochoric_heat_capacity_MJ_per_m3_K": 2.33, "heat_carriers": {"median_free_path_nm": 24, "median_speed_km_per_s": 2.6, "median_lifetime_ps": 7.2, "percent_of_heat_capacity_that_carries_half_the_heat": 1.8}, "heat_carriers_along_the_best_direction": {"median_speed_km_per_s": 2.4, "median_lifetime_ps": 5.8, "percent_of_heat_capacity_that_carries_half_the_heat": 1.5}, "heat_carriers_along_the_worst_direction": {"median_speed_km_per_s": 1.7, "median_lifetime_ps": 12, "percent_of_heat_capacity_that_carries_half_the_heat": 0.39}, "frequency_below_which_heat_is_carried_cm-1": {"50%": 66, "90%": 246}, "percent_of_heat_by_frequency_cm-1": {"0 to 50": 35, "50 to 100": 36, "100 to 150": 13, "150 to 200": 4, "200 to 250": 2, "250 to 300": 2, "300 to 350": 1, "350 to 400": 2, "over 400": 5}, "percent_of_heat_by_branch": {"1": 26, "2": 21, "3": 16, "4": 9, "5": 4, "6": 3, "7 to 39": 22}, "modes_that_carry_the_most_heat": [{"branch": 1, "at": "q = (0, 1/13, 0)", "equivalent_wavevectors": 2, "frequency_cm-1": 18, "speed_km_per_s": 2.7, "lifetime_ps": 130, "percent_of_heat": 2.0}, {"branch": 2, "at": "q = (1/3, 0, −1/9)", "equivalent_wavevectors": 2, "frequency_cm-1": 21, "speed_km_per_s": 2.6, "lifetime_ps": 120, "percent_of_heat": 1.9}, {"branch": 1, "at": "q = (0, 1/13, 1/9)", "equivalent_wavevectors": 4, "frequency_cm-1": 21, "speed_km_per_s": 2.5, "lifetime_ps": 78, "percent_of_heat": 1.8}, {"branch": 3, "at": "q = (0, 1/13, 1/9)", "equivalent_wavevectors": 4, "frequency_cm-1": 52, "speed_km_per_s": 5.9, "lifetime_ps": 12, "percent_of_heat": 1.5}, {"branch": 3, "at": "q = (1/3, 1/13, −1/9)", "equivalent_wavevectors": 4, "frequency_cm-1": 55, "speed_km_per_s": 5.5, "lifetime_ps": 13, "percent_of_heat": 1.5}, {"branch": 1, "at": "q = (0, 0, 1/9)", "equivalent_wavevectors": 2, "frequency_cm-1": 11, "speed_km_per_s": 1.8, "lifetime_ps": 250, "percent_of_heat": 1.5}, {"branch": 3, "at": "q = (1/3, 1/13, 0)", "equivalent_wavevectors": 4, "frequency_cm-1": 55, "speed_km_per_s": 5.6, "lifetime_ps": 11, "percent_of_heat": 1.3}, {"branch": 3, "at": "q = (0, 1/13, 0)", "equivalent_wavevectors": 2, "frequency_cm-1": 44, "speed_km_per_s": 6.4, "lifetime_ps": 14, "percent_of_heat": 1.3}], "heat_capacity_weighted_anharmonic_linewidth_percent_of_frequency": 2.3, "cubic_forces_at_classical_thermal_displacements_percent_of_harmonic": 14, "four_phonon_percent_of_heat_carrying_phonons_scattering": 6, "tunnelling_percent_of_conductivity": 8}, "ground_state": {"method": "r²SCAN", "program": "dft", "energy_above_hull_meV_per_atom": 0, "magnetic_order": "none"}, "notes_on_the_results": {"notes": ["The direction of the lowest principal value lies 27° from the normal to b and c.", "The conductivity would be 6% higher without four-phonon scattering, and 1% lower in the relaxation-time approximation.", "Our own correction for the longest sound waves, which phono3py's mesh samples poorly, gives 10% of the conductivity.", "The grains' walls are taken to scatter every phonon. The conductivity in grains includes 0.44 W/(m K) of tunnelling, which was calculated again with the walls' scattering added to the modes' widths. The values by axis within one grain include tunnelling.", "Tunnelling isn't calculated again for the mean values without four-phonon scattering and with one isotope of each element, but is held at 0.44 W/(m K).", "By the fitted force constants, the lowest optical mode at Γ is 62 cm⁻¹, moving the atoms mostly along b, with 92% of its kinetic energy on Ta; and the lowest mode of the waves that double the cell, at q = (0, 0, 1/2), is 36 cm⁻¹, moving the atoms mostly along a, with 46% of its kinetic energy on Ta, 39% on La and 13% on O. Under 40 cm⁻¹ the fit can be off by tens of cm⁻¹, and can hide a weak instability. A mode can be low because its atoms are heavy, so these shares needn't show which atom is held most loosely.", "A separate calculation of its harmonic spectrum, by frozen waves, found no imaginary mode at its own wavevectors."]}, "run_times": {"this_property": ["Drawing of randomly displaced supercells: 3 s on 4 vCPUs (AMD EPYC).", "r²SCAN single point, 90 runs: from 13 s (39 atoms, 4 k-points) to 36 s (65 atoms, 4 k-points) on 4 vCPUs (AMD EPYC), summing to 34 min.", "r²SCAN single point, 22 runs: from 9 s (52 atoms, 2×2×2 k-mesh) to 16 s (65 atoms, 9 k-points) on 16 vCPUs (AMD EPYC), summing to 4.4 min.", "r²SCAN DFPT permittivity and Born charges with their ground state (13 atoms, 48 k-points, further k-points of its own for the field's response): 16 s on 16 vCPUs (AMD EPYC).", "phono3py and FourPhonon, phonon Boltzmann transport with three-phonon scattering and randomly sampled four-phonon processes, after a fit of force constants to given forces (13 atoms, 702 three-phonon q-points): 7.5 min on 16 vCPUs (AMD EPYC).", "Together these used 5.5 vCPU-hours."]}}